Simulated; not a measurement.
{"series": "Ti clusters on monolayer MoS₂", "what_changes": "the number of atoms", "about": "These values are gathered from the members' own records, and the series may have further members that aren't given here. A pair of members is compared in the methods that have both. The methods disagree on it if two put it in opposite orders, each by more than any stated margin, and it's otherwise too close to tell if one is within that margin. Signs are counted likewise. A percentage is null where the mean size is within the margin. Agreement between methods doesn't show that they're right.", "quantities": [{"quantity": "heaped less flat, for the whole cluster (positive if flat is lower), in eV", "methods_and_checks": ["Slab DFT in our DFT code, on the lowest flat and heaped clusters that a search with learned potentials and DFT found. Each semilocal method relaxed those, and any hybrid's or VASP's values are single points. A positive binding is a gain. One that breaks or much stretches a bond of the slab counts as reacted, and is used only where no other was found, or where most clusters react. A cluster is heaped if an atom sits on top of others, or stands over 1.2 Å above one and clearly further from the slab, so an upright one counts. Any other is called flat, and can be tilted, puckered or even three-dimensional. Either may be a saddle. This method missed our own marks against measurements. In r²SCAN+rVV10, dimers' binding on metals had a median error of 47% (0.09 eV; always guessing the measured median gives 34%), too strong in 6 of 14, with the right sign in 10 of 11 changes over 0.1 eV. Lone atoms' binding, nearly all on metals, had a median error of 26% (0.53 eV; always guessing the measured median gives 15%), too strong in 21 of 26, with the right sign in 48 of 62 changes over 0.1 eV. Whether the flat cluster of six is the lower gave the observed wetting in 50 of 59 pairs, and wrongly said 'wets' in 9 and 'does not wet' in 0, while guessing that metals alone are wetted gets 50. No nitride, silica or passivated face was among these. The search can miss a form's lowest cluster, and the slab, its mesh or a sheet's cell can be too small. A search of twice the effort from another seed, on 25 random pairs whose surface mostly stays intact, ended over 0.1 eV lower for 8 of 129 structures and as much higher for 1 (by at most 1.2 eV, or 11% of that one's binding against free atoms). It found 6 forms that the first hadn't, and missed 3. With a denser mesh (and a metal one layer thicker) or a wider sheet, the binding per atom of 12 clusters of four against free atoms moved by at most 0.09 eV (2%). Heaped less flat moved by at most 0.11 eV (10% of its mean size), but for one case whose new search missed the lowest heap, by 2.0 eV."], "members": [{"member": "2 atoms", "note": "A reacted structure lies 2.6 eV lower in r²SCAN+rVV10. In PBEsol and rev-vdW-DF2 its lone adatom is another, from a wider search. Its own record lists doubts.", "r²SCAN+rVV10": 1.96, "PBEsol": 2.39, "rev-vdW-DF2": 1.96, "HSE06+D3(BJ)": 1.95}, {"member": "4 atoms", "note": "A reacted structure lies 4.0 eV lower in r²SCAN+rVV10. In PBEsol and rev-vdW-DF2 its lone adatom is another, from a wider search. Its own record lists doubts.", "r²SCAN+rVV10": 0.29, "PBEsol": 0.45, "rev-vdW-DF2": 0.19, "HSE06+D3(BJ)": 0.48}, {"member": "5 atoms", "note": "A reacted structure lies 4.2 eV lower in r²SCAN+rVV10. In PBEsol and rev-vdW-DF2 its lone adatom is another, from a wider search. Its own record lists doubts.", "r²SCAN+rVV10": 0.34, "PBEsol": 0.76, "rev-vdW-DF2": 0.5}, {"member": "6 atoms", "note": "A reacted structure lies 4.5 eV lower in r²SCAN+rVV10. In PBEsol and rev-vdW-DF2 its lone adatom is another, from a wider search. Its own record lists doubts.", "r²SCAN+rVV10": 0.16, "PBEsol": 0.1, "rev-vdW-DF2": -0.07, "HSE06+D3(BJ)": 0.06}], "agreement": {"margin": 0.05, "all methods": {"on_each_member's_sign": {"agree": 3, "disagree": 1}, "on_each_pair's_order": {"agree": 5, "disagree": 0, "too_close_to_tell": 1}}, "PBEsol against r²SCAN+rVV10": {"on_each_member's_sign": {"agree": 4, "disagree": 0}, "on_each_pair's_order": {"agree": 5, "disagree": 0, "too_close_to_tell": 1}, "mean_difference": 0.238, "mean_absolute_difference_as_percent_of_the_mean_size": 38.9, "mean_absolute_difference_in_changes_between_members_as_percent_of_their_mean_size": 31.7}, "rev-vdW-DF2 against r²SCAN+rVV10": {"on_each_member's_sign": {"agree": 3, "disagree": 1}, "on_each_pair's_order": {"agree": 5, "disagree": 0, "too_close_to_tell": 1}, "mean_difference": -0.0425, "mean_absolute_difference_as_percent_of_the_mean_size": 17.8, "mean_absolute_difference_in_changes_between_members_as_percent_of_their_mean_size": 23.3}, "HSE06+D3(BJ) against r²SCAN+rVV10": {"on_each_member's_sign": {"agree": 3, "disagree": 0}, "on_each_pair's_order": {"agree": 3, "disagree": 0}, "mean_difference": 0.0267, "mean_absolute_difference_as_percent_of_the_mean_size": 12.4, "mean_absolute_difference_in_changes_between_members_as_percent_of_their_mean_size": 16.1}}}, {"quantity": "binding of the last atom, against a lone adatom, in eV", "methods_and_checks": ["Slab DFT in our DFT code, on the lowest flat and heaped clusters that a search with learned potentials and DFT found. Each semilocal method relaxed those, and any hybrid's or VASP's values are single points. A positive binding is a gain. One that breaks or much stretches a bond of the slab counts as reacted, and is used only where no other was found, or where most clusters react. A cluster is heaped if an atom sits on top of others, or stands over 1.2 Å above one and clearly further from the slab, so an upright one counts. Any other is called flat, and can be tilted, puckered or even three-dimensional. Either may be a saddle. This method missed our own marks against measurements. In r²SCAN+rVV10, dimers' binding on metals had a median error of 47% (0.09 eV; always guessing the measured median gives 34%), too strong in 6 of 14, with the right sign in 10 of 11 changes over 0.1 eV. Lone atoms' binding, nearly all on metals, had a median error of 26% (0.53 eV; always guessing the measured median gives 15%), too strong in 21 of 26, with the right sign in 48 of 62 changes over 0.1 eV. Whether the flat cluster of six is the lower gave the observed wetting in 50 of 59 pairs, and wrongly said 'wets' in 9 and 'does not wet' in 0, while guessing that metals alone are wetted gets 50. No nitride, silica or passivated face was among these. The search can miss a form's lowest cluster, and the slab, its mesh or a sheet's cell can be too small. A search of twice the effort from another seed, on 25 random pairs whose surface mostly stays intact, ended over 0.1 eV lower for 8 of 129 structures and as much higher for 1 (by at most 1.2 eV, or 11% of that one's binding against free atoms). It found 6 forms that the first hadn't, and missed 3. With a denser mesh (and a metal one layer thicker) or a wider sheet, the binding per atom of 12 clusters of four against free atoms moved by at most 0.09 eV (2%). Heaped less flat moved by at most 0.11 eV (10% of its mean size), but for one case whose new search missed the lowest heap, by 2.0 eV."], "members": [{"member": "2 atoms", "note": "A reacted structure lies 2.6 eV lower in r²SCAN+rVV10. In PBEsol and rev-vdW-DF2 its lone adatom is another, from a wider search. Its own record lists doubts.", "r²SCAN+rVV10": 0.93, "PBEsol": 1.19, "rev-vdW-DF2": 1.05, "HSE06+D3(BJ)": 0.87}, {"member": "3 atoms", "note": "A reacted structure lies 2.7 eV lower in r²SCAN+rVV10. In PBEsol and rev-vdW-DF2 its lone adatom is another, from a wider search. Its own record lists doubts.", "r²SCAN+rVV10": 2.4, "PBEsol": 2.98, "rev-vdW-DF2": 2.73}, {"member": "4 atoms", "note": "A reacted structure lies 4.0 eV lower in r²SCAN+rVV10. In PBEsol and rev-vdW-DF2 its lone adatom is another, from a wider search. Its own record lists doubts.", "r²SCAN+rVV10": 0.83, "PBEsol": 0.77, "rev-vdW-DF2": 0.68}, {"member": "5 atoms", "note": "A reacted structure lies 4.2 eV lower in r²SCAN+rVV10. In PBEsol and rev-vdW-DF2 its lone adatom is another, from a wider search. Its own record lists doubts.", "r²SCAN+rVV10": 1.41, "PBEsol": 1.85, "rev-vdW-DF2": 1.66}, {"member": "6 atoms", "note": "A reacted structure lies 4.5 eV lower in r²SCAN+rVV10. In PBEsol and rev-vdW-DF2 its lone adatom is another, from a wider search. Its own record lists doubts.", "r²SCAN+rVV10": 1.47, "PBEsol": 1.38, "rev-vdW-DF2": 1.34}], "agreement": {"margin": 0.05, "all methods": {"on_each_member's_sign": {"agree": 5, "disagree": 0}, "on_each_pair's_order": {"agree": 9, "disagree": 1}}, "PBEsol against r²SCAN+rVV10": {"on_each_member's_sign": {"agree": 5, "disagree": 0}, "on_each_pair's_order": {"agree": 9, "disagree": 1}, "mean_difference": 0.226, "mean_absolute_difference_as_percent_of_the_mean_size": 20.3, "mean_absolute_difference_in_changes_between_members_as_percent_of_their_mean_size": 50.0}, "rev-vdW-DF2 against r²SCAN+rVV10": {"on_each_member's_sign": {"agree": 5, "disagree": 0}, "on_each_pair's_order": {"agree": 9, "disagree": 1}, "mean_difference": 0.084, "mean_absolute_difference_as_percent_of_the_mean_size": 13.9, "mean_absolute_difference_in_changes_between_members_as_percent_of_their_mean_size": 36.4}}}, {"quantity": "energy per atom over the bulk metal, in eV", "methods_and_checks": ["Slab DFT in our DFT code, on the lowest flat and heaped clusters that a search with learned potentials and DFT found. Each semilocal method relaxed those, and any hybrid's or VASP's values are single points. A positive binding is a gain. One that breaks or much stretches a bond of the slab counts as reacted, and is used only where no other was found, or where most clusters react. A cluster is heaped if an atom sits on top of others, or stands over 1.2 Å above one and clearly further from the slab, so an upright one counts. Any other is called flat, and can be tilted, puckered or even three-dimensional. Either may be a saddle. This method missed our own marks against measurements. In r²SCAN+rVV10, dimers' binding on metals had a median error of 47% (0.09 eV; always guessing the measured median gives 34%), too strong in 6 of 14, with the right sign in 10 of 11 changes over 0.1 eV. Lone atoms' binding, nearly all on metals, had a median error of 26% (0.53 eV; always guessing the measured median gives 15%), too strong in 21 of 26, with the right sign in 48 of 62 changes over 0.1 eV. Whether the flat cluster of six is the lower gave the observed wetting in 50 of 59 pairs, and wrongly said 'wets' in 9 and 'does not wet' in 0, while guessing that metals alone are wetted gets 50. No nitride, silica or passivated face was among these. The search can miss a form's lowest cluster, and the slab, its mesh or a sheet's cell can be too small. A search of twice the effort from another seed, on 25 random pairs whose surface mostly stays intact, ended over 0.1 eV lower for 8 of 129 structures and as much higher for 1 (by at most 1.2 eV, or 11% of that one's binding against free atoms). It found 6 forms that the first hadn't, and missed 3. With a denser mesh (and a metal one layer thicker) or a wider sheet, the binding per atom of 12 clusters of four against free atoms moved by at most 0.09 eV (2%). Heaped less flat moved by at most 0.11 eV (10% of its mean size), but for one case whose new search missed the lowest heap, by 2.0 eV."], "members": [{"member": "2 atoms", "note": "A reacted structure lies 2.6 eV lower in r²SCAN+rVV10. In PBEsol and rev-vdW-DF2 its lone adatom is another, from a wider search. Its own record lists doubts.", "r²SCAN+rVV10": 1.99, "PBEsol": 2.07, "rev-vdW-DF2": 2.02}, {"member": "3 atoms", "note": "A reacted structure lies 2.7 eV lower in r²SCAN+rVV10. In PBEsol and rev-vdW-DF2 its lone adatom is another, from a wider search. Its own record lists doubts.", "r²SCAN+rVV10": 1.35, "PBEsol": 1.27, "rev-vdW-DF2": 1.29}, {"member": "4 atoms", "note": "A reacted structure lies 4.0 eV lower in r²SCAN+rVV10. In PBEsol and rev-vdW-DF2 its lone adatom is another, from a wider search. Its own record lists doubts.", "r²SCAN+rVV10": 1.42, "PBEsol": 1.43, "rev-vdW-DF2": 1.43}, {"member": "5 atoms", "note": "A reacted structure lies 4.2 eV lower in r²SCAN+rVV10. In PBEsol and rev-vdW-DF2 its lone adatom is another, from a wider search. Its own record lists doubts.", "r²SCAN+rVV10": 1.34, "PBEsol": 1.31, "rev-vdW-DF2": 1.32}, {"member": "6 atoms", "note": "A reacted structure lies 4.5 eV lower in r²SCAN+rVV10. In PBEsol and rev-vdW-DF2 its lone adatom is another, from a wider search. Its own record lists doubts.", "r²SCAN+rVV10": 1.28, "PBEsol": 1.3, "rev-vdW-DF2": 1.31}], "agreement": {"margin": 0.04, "all methods": {"on_each_member's_sign": {"agree": 5, "disagree": 0}, "on_each_pair's_order": {"agree": 7, "disagree": 0, "too_close_to_tell": 3}}, "PBEsol against r²SCAN+rVV10": {"on_each_member's_sign": {"agree": 5, "disagree": 0}, "on_each_pair's_order": {"agree": 7, "disagree": 0, "too_close_to_tell": 3}, "mean_difference": 0.0, "mean_absolute_difference_as_percent_of_the_mean_size": 3.0, "mean_absolute_difference_in_changes_between_members_as_percent_of_their_mean_size": 24.7}, "rev-vdW-DF2 against r²SCAN+rVV10": {"on_each_member's_sign": {"agree": 5, "disagree": 0}, "on_each_pair's_order": {"agree": 7, "disagree": 0, "too_close_to_tell": 3}, "mean_difference": -0.002, "mean_absolute_difference_as_percent_of_the_mean_size": 2.0, "mean_absolute_difference_in_changes_between_members_as_percent_of_their_mean_size": 15.3}}}]}